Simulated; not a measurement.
{"material": "P-4m2 AlInAs₂(100) [zincblende (110)] on Pnma SrGd₂O₄(001)", "family": "junctions of semiconductors and insulators", "design": {"substrate": "SrGd2O4", "film": "AlInAs2", "fit": 1}, "method": "One abrupt interface between two stoichiometric slabs in vacuum, at 0 K, with the film strained to the substrate. Indices are on the axes of each space group's standard setting. Each crystal was relaxed beforehand in r²SCAN+rVV10 in VASP. The learned potential PET-MAD ranked its faces and endings, and with D3 chose the arrangement, and but for magnetic metals and some other magnets set the film's thinning and inner displacements and each slab's far face, which DFT holds as they are. r²SCAN+rVV10 in our DFT code (PAW, 480 eV, dipole correction) relaxed up to 6 Å on each side of the interface, and the same atoms of each slab alone, for up to three pairs of endings. The values are those of the pair with the highest work of separation less the cost of its two cuts, which is the potential's less what the bare slabs gain in DFT. Band edges are those of the unstrained bulk crystals in HSE06, plus any spin–orbit shift from r²SCAN in VASP, lined up by the atoms' potentials in each slab's middle, and followed to the interface along any field there.", "check_against_measurements": {"summary": "The valence offsets were compared with published measurements on 103 pairs, whatever face was measured, and the conduction offsets on 40, many of them derived from measured gaps. They were 0.91 and 0.93 eV off (root mean square). Half of the valence offsets were within 0.38 eV, but 19 missed by over 1 eV, and the worst by 3.9 eV. Sorted afterwards, those with a face that is said to be made neutral by a partly filled plane, or with a warning of a field, did no better than predicting no change, and those with a gap of over 6 eV were about 1.2 eV off. The work and the dipole are unchecked. About a fifth of the library was added after this comparison: most of its magnets, ordered alloys and semimetals, every crystal of over 24 atoms, and those with Pr, Nd or a noble gas.", "properties": {"valence offset": {"bar": "missed, with a mean error in a change of 0.92 eV, against a bar of 0.35 and 1.76 for predicting no change", "least_change_taken_as_resolved": "0.95 eV"}, "conduction offset": {"bar": "missed, with a mean error in a change of 0.70 eV, against a bar of 0.35 and 1.42 for predicting no change", "least_change_taken_as_resolved": "0.95 eV"}}}, "known_limit": "Where our DFT code holds a lanthanide's 4f shell in the core, it uses pslibrary's PAW files with an added f projector. That projector was set by agreement with VASP, so a repeat in VASP isn't wholly independent.", "warnings": ["Under this face, AlInAs₂'s ordered cell has planes with unlike shares of In and Al, where a random alloy's are alike. So its bare levels and the values belong to this ordering and ending, and needn't be the alloy's.", "The 4f electrons of Gd are held in the core, as for a trivalent atom, by pslibrary's PAW files with an added f projector that was set by agreement with VASP.", "Only those faces of SrGd₂O₄ that have small cells were tried, so it may have one of lower energy.", "AlInAs₂ is a small ordered cell, which stands for a crystal whose mixed atoms are usually disordered. Its gap and band edges may differ from a random one's by a few tenths of an eV.", "Nothing tests how far the two crystals would react in time, or whether this interface could be grown. Other faces, endings or oxygen contents can give very different values."], "substrate": {"formula": "SrGd2O4", "space_group": "Pnma", "lattice_lengths_A": [10.054, 3.45, 11.98], "face": "(001)", "cells_in_the_ending": 1, "outer_planes_before_relaxing": "O, O at 0.4 Å, Sr at 0.8 Å, Gd₂ at 1.3 Å", "on_the_relaxed_bare_face": "each element's outermost atom lies at a depth of 0.0 Å for O, 0.8 Å for Sr and 0.9 Å for Gd", "hse06_gap_eV": 5.09, "r2scan_rvv10_gap_without_spin_orbit_coupling_eV": 4.07, "spin_orbit_coupling_included": true, "bare_ionisation_energy_eV": 6.23, "bare_electron_affinity_eV": 1.14}, "film": {"formula": "AlInAs2", "space_group": "P-4m2", "lattice_lengths_A": [4.14, 4.14, 5.898], "face": "(100)", "cells_in_the_ending": 1, "outer_planes_before_relaxing": "AlAs, InAs at 2.1 Å", "on_the_relaxed_bare_face": "each element's outermost atom lies at a depth of 0.0 Å for As, 0.8 Å for Al and 2.3 Å for In", "note": "The lattice lengths are the unstrained crystal's, and the bare levels the strained film's.", "hse06_gap_eV": 1.4, "r2scan_rvv10_gap_without_spin_orbit_coupling_eV": 1.22, "spin_orbit_coupling_included": true, "bare_ionisation_energy_eV": 5.36, "bare_electron_affinity_eV": 3.96}, "fit": "3 cells of AlInAs₂(100) on 2 of SrGd₂O₄(001), with [011] along [010], in 69.4 Å² and 184 atoms; the film is strained by −1.1% and −4.3% in the plane and +2.2% along its normal", "values": {"valence_offset_eV": 2.49, "conduction_offset_eV": -1.2, "work_of_separation_J_per_m2": 1.02, "shortest_distance_across_A": 1.76, "interface_dipole_eV": 1.63, "alignment": "straddling (type I), with the lower conduction edge in AlInAs₂ and the higher valence edge in AlInAs₂"}, "standard_errors": {}, "definitions": {"valence_offset_eV": "The film's valence edge less the substrate's.", "conduction_offset_eV": "The film's conduction edge less the substrate's.", "work_of_separation_J_per_m2": "The energy to part the interface into two relaxed slabs, with the film still strained.", "shortest_distance_across_A": "The shortest distance between an atom of the substrate and one of the film.", "interface_dipole_eV": "How far joining raises the film's levels against the substrate's, from where a common vacuum level puts them."}, "search": ["the learned potential PET-MAD, with D3's dispersion, relaxed 32 placings of 2 pairs of endings, and has a work of separation of 1.08 J/m² for this one", "SrGd₂O₄ ends, before relaxing and in one cell of its face, in O, O at 0.4 Å, Sr at 0.8 Å, Gd₂ at 1.3 Å", "AlInAs₂ ends, before relaxing and in one cell of its face, in AlAs, InAs at 2.1 Å", "AlInAs₂'s indices are on its ordered cell's axes, and its (100) is the (110) face of its parent zincblende", "the potential has no spin, and was given Y in place of Gd"], "other_endings": ["in the same DFT with AlInAs₂ ending in InAs, AlAs at 2.1 Å, which ranks 0.30 J/m² behind: valence offset +2.54 eV, conduction offset −1.15 eV, dipole +1.54 eV and work of separation 0.72 J/m², with a bare ionisation energy of 5.22 eV for AlInAs₂ and As–O nearest across (its joined cell's furthest atom, of O, moved 1.15 Å)"], "bonding": "shortest distance across 1.76 Å (Al–O, the film's atom first); contacts within 1.17 times their covalent radii and 0.7 Å of both atoms' shortest: Al–O 2.9 per nm² at 1.76–1.82 Å, As–Sr 4.3 per nm² at 3.04–3.66 Å, As–Gd 4.3 per nm² at 3.33–3.43 Å", "structure": {"cell_A": [[6.901, 0.0, 0.0], [0.0, 10.054, 0.0], [0.0, 0.0, 61.44]], "symbols": "O O Sr Gd Gd O O O O Gd Gd Sr O O O O Sr Gd Gd O O O O Gd Gd Sr O O O O Sr Gd Gd O O O O Gd Gd Sr O O O O Sr Gd Gd O O O O Gd Gd Sr O O O O Sr Gd Gd O O O O Gd Gd Sr O O O O Sr Gd Gd O O O O Gd Gd Sr O O O O Sr Gd Gd O O O O Gd Gd Sr O O O O Sr Gd Gd O O O O Gd Gd Sr O O In As Al As In As Al As In As Al As In As Al As In As Al As In As Al As In As Al As In As Al As In As Al As In As Al As In As Al As In As Al As In As Al As In As Al As In As Al As In As Al As In As Al As In As Al As", "substrate_atoms": 112, "positions_from_the_learned_potential_A": [[0.86, 5.3, 6.78], [2.59, 2.18, 7.41], [0.86, 7.5, 7.54], [2.59, 4.38, 7.71], [0.86, 0.98, 7.91], [2.59, 9.36, 8.0], [2.59, 6.48, 9.02], [0.86, 3.81, 9.39], [0.86, 0.71, 10.04], [2.59, 9.22, 10.43], [0.86, 5.78, 10.47], [2.59, 2.59, 10.81], [0.86, 7.95, 11.23], [2.59, 5.13, 11.67], [2.59, 0.11, 12.47], [0.86, 2.87, 12.91], [2.59, 7.54, 13.28], [0.86, 0.75, 13.72], [2.59, 4.19, 13.74], [0.86, 5.76, 14.11], [0.86, 8.74, 14.85], [2.59, 1.31, 15.28], [2.59, 4.3, 16.02], [0.86, 5.86, 16.39], [2.59, 9.31, 16.41], [0.86, 2.51, 16.86], [2.59, 7.18, 17.22], [0.86, 9.95, 17.66], [0.86, 4.92, 18.46], [2.59, 2.15, 18.9], [0.86, 7.54, 19.27], [2.59, 4.28, 19.71], [0.86, 0.83, 19.73], [2.59, 9.33, 20.11], [2.59, 6.34, 20.84], [0.86, 3.72, 21.27], [0.86, 0.73, 22.01], [2.59, 9.22, 22.38], [0.86, 5.77, 22.4], [2.59, 2.51, 22.85], [0.86, 7.9, 23.21], [2.59, 5.13, 23.65], [2.58, 0.19, 24.36], [0.83, 2.91, 24.9], [2.59, 7.55, 25.19], [0.87, 0.76, 25.64], [2.58, 4.18, 25.68], [0.87, 5.75, 26.07], [0.96, 8.82, 26.76], [2.57, 1.37, 27.13], [2.51, 4.36, 27.92], [0.84, 5.97, 28.21], [2.64, 9.32, 28.25], [0.87, 2.54, 28.7], [2.77, 7.15, 29.18], [1.06, 0.29, 29.53], [4.31, 5.3, 6.78], [6.04, 2.18, 7.41], [4.31, 7.5, 7.54], [6.04, 4.38, 7.71], [4.31, 0.98, 7.91], [6.04, 9.36, 8.0], [6.04, 6.48, 9.02], [4.31, 3.81, 9.39], [4.31, 0.71, 10.04], [6.04, 9.22, 10.43], [4.31, 5.78, 10.47], [6.04, 2.59, 10.81], [4.31, 7.95, 11.23], [6.04, 5.13, 11.67], [6.04, 0.11, 12.47], [4.31, 2.87, 12.91], [6.04, 7.54, 13.28], [4.31, 0.75, 13.72], [6.04, 4.19, 13.74], [4.31, 5.76, 14.11], [4.31, 8.74, 14.85], [6.04, 1.31, 15.28], [6.04, 4.3, 16.02], [4.31, 5.86, 16.39], [6.04, 9.31, 16.41], [4.31, 2.51, 16.86], [6.04, 7.18, 17.22], [4.31, 9.95, 17.66], [4.31, 4.92, 18.46], [6.04, 2.15, 18.9], [4.31, 7.54, 19.27], [6.04, 4.28, 19.71], [4.31, 0.83, 19.73], [6.04, 9.33, 20.11], [6.04, 6.34, 20.84], [4.31, 3.72, 21.27], [4.31, 0.73, 22.01], [6.04, 9.22, 22.38], [4.31, 5.77, 22.4], [6.04, 2.51, 22.85], [4.31, 7.9, 23.21], [6.04, 5.13, 23.65], [6.05, 0.13, 24.4], [4.34, 2.91, 24.91], [6.01, 7.57, 25.39], [4.31, 0.75, 25.6], [6.04, 4.22, 25.66], [4.28, 5.68, 26.09], [4.21, 8.84, 26.64], [6.08, 1.3, 27.19], [6.09, 4.32, 28.12], [4.35, 5.78, 28.26], [6.06, 9.32, 28.35], [4.27, 2.33, 28.67], [5.97, 7.15, 28.04], [4.31, 10.04, 29.24], [1.48, 3.48, 53.99], [6.07, 4.37, 54.66], [5.27, 3.77, 52.41], [3.02, 4.67, 52.32], [1.82, 3.73, 50.2], [6.26, 4.49, 50.24], [5.27, 3.76, 48.11], [3.03, 4.68, 48.12], [1.83, 3.75, 46.0], [6.28, 4.51, 46.0], [5.27, 3.76, 43.88], [3.03, 4.68, 43.89], [1.83, 3.75, 41.77], [6.28, 4.51, 41.77], [5.27, 3.76, 39.65], [3.03, 4.68, 39.65], [1.83, 3.75, 37.54], [6.28, 4.51, 37.54], [5.25, 3.7, 35.53], [3.04, 4.67, 35.4], [1.87, 3.66, 33.28], [6.42, 4.68, 33.66], [5.05, 3.73, 32.01], [2.98, 4.45, 30.99], [3.78, 0.13, 53.99], [1.47, 1.01, 54.66], [0.67, 0.42, 52.41], [5.32, 1.32, 52.32], [4.12, 0.38, 50.2], [1.66, 1.14, 50.24], [0.67, 0.41, 48.11], [5.33, 1.32, 48.12], [4.13, 0.4, 46.0], [1.68, 1.16, 46.0], [0.67, 0.41, 43.88], [5.33, 1.32, 43.89], [4.13, 0.4, 41.77], [1.68, 1.16, 41.77], [0.67, 0.41, 39.65], [5.33, 1.32, 39.65], [4.13, 0.4, 37.54], [1.68, 1.16, 37.54], [0.69, 0.43, 35.42], [5.32, 1.26, 35.39], [4.21, 0.36, 33.18], [1.74, 1.06, 33.27], [0.65, 0.12, 31.24], [5.58, 1.58, 31.31], [6.08, 6.84, 53.99], [3.77, 7.72, 54.66], [2.97, 7.12, 52.41], [0.72, 8.03, 52.32], [6.42, 7.08, 50.2], [3.96, 7.84, 50.24], [2.97, 7.12, 48.11], [0.73, 8.03, 48.12], [6.43, 7.1, 46.0], [3.98, 7.86, 46.0], [2.97, 7.12, 43.88], [0.73, 8.03, 43.89], [6.43, 7.1, 41.77], [3.98, 7.86, 41.77], [2.97, 7.12, 39.65], [0.73, 8.03, 39.65], [6.43, 7.1, 37.54], [3.98, 7.86, 37.54], [2.96, 7.13, 35.35], [0.71, 8.06, 35.45], [6.3, 7.23, 33.38], [3.82, 7.82, 33.11], [2.58, 6.95, 30.99], [0.28, 7.75, 31.05]], "relaxed_positions_A": [[0.86, 5.3, 6.78], [2.59, 2.18, 7.41], [0.86, 7.5, 7.54], [2.59, 4.38, 7.71], [0.86, 0.98, 7.91], [2.59, 9.36, 8.0], [2.59, 6.48, 9.02], [0.86, 3.81, 9.39], [0.86, 0.71, 10.04], [2.59, 9.22, 10.43], [0.86, 5.78, 10.47], [2.59, 2.59, 10.81], [0.86, 7.95, 11.23], [2.59, 5.13, 11.67], [2.59, 0.11, 12.47], [0.86, 2.87, 12.91], [2.59, 7.54, 13.28], [0.86, 0.75, 13.72], [2.59, 4.19, 13.74], [0.86, 5.76, 14.11], [0.86, 8.74, 14.85], [2.59, 1.31, 15.28], [2.59, 4.3, 16.02], [0.86, 5.86, 16.39], [2.59, 9.31, 16.41], [0.86, 2.51, 16.86], [2.59, 7.18, 17.22], [0.86, 9.95, 17.66], [0.86, 4.92, 18.46], [2.59, 2.15, 18.9], [0.86, 7.54, 19.27], [2.59, 4.28, 19.71], [0.86, 0.83, 19.73], [2.59, 9.33, 20.11], [2.59, 6.34, 20.84], [0.86, 3.72, 21.27], [0.86, 0.73, 22.01], [2.59, 9.22, 22.38], [0.86, 5.77, 22.4], [2.59, 2.51, 22.85], [0.86, 7.9, 23.21], [2.59, 5.13, 23.65], [2.59, 0.2, 24.38], [0.84, 2.91, 24.86], [2.59, 7.55, 25.19], [0.87, 0.76, 25.66], [2.59, 4.16, 25.7], [0.89, 5.77, 26.1], [0.97, 8.8, 26.78], [2.57, 1.4, 27.19], [2.53, 4.34, 27.95], [0.86, 5.99, 28.27], [2.64, 9.32, 28.33], [0.89, 2.56, 28.76], [2.78, 7.17, 29.31], [1.04, 0.34, 29.62], [4.31, 5.3, 6.78], [6.04, 2.18, 7.41], [4.31, 7.5, 7.54], [6.04, 4.38, 7.71], [4.31, 0.98, 7.91], [6.04, 9.36, 8.0], [6.04, 6.48, 9.02], [4.31, 3.81, 9.39], [4.31, 0.71, 10.04], [6.04, 9.22, 10.43], [4.31, 5.78, 10.47], [6.04, 2.59, 10.81], [4.31, 7.95, 11.23], [6.04, 5.13, 11.67], [6.04, 0.11, 12.47], [4.31, 2.87, 12.91], [6.04, 7.54, 13.28], [4.31, 0.75, 13.72], [6.04, 4.19, 13.74], [4.31, 5.76, 14.11], [4.31, 8.74, 14.85], [6.04, 1.31, 15.28], [6.04, 4.3, 16.02], [4.31, 5.86, 16.39], [6.04, 9.31, 16.41], [4.31, 2.51, 16.86], [6.04, 7.18, 17.22], [4.31, 9.95, 17.66], [4.31, 4.92, 18.46], [6.04, 2.15, 18.9], [4.31, 7.54, 19.27], [6.04, 4.28, 19.71], [4.31, 0.83, 19.73], [6.04, 9.33, 20.11], [6.04, 6.34, 20.84], [4.31, 3.72, 21.27], [4.31, 0.73, 22.01], [6.04, 9.22, 22.38], [4.31, 5.77, 22.4], [6.04, 2.51, 22.85], [4.31, 7.9, 23.21], [6.04, 5.13, 23.65], [6.04, 0.12, 24.43], [4.35, 2.91, 24.88], [6.02, 7.57, 25.41], [4.32, 0.76, 25.64], [6.05, 4.21, 25.69], [4.29, 5.7, 26.12], [4.2, 8.82, 26.7], [6.09, 1.36, 27.23], [6.12, 4.34, 28.19], [4.35, 5.8, 28.32], [6.08, 9.34, 28.42], [4.28, 2.37, 28.73], [5.98, 7.18, 28.07], [4.32, 10.11, 29.29], [1.47, 3.49, 54.1], [6.07, 4.37, 54.77], [5.26, 3.78, 52.52], [3.01, 4.68, 52.43], [1.82, 3.74, 50.31], [6.25, 4.5, 50.35], [5.26, 3.77, 48.22], [3.02, 4.68, 48.22], [1.83, 3.76, 46.11], [6.27, 4.52, 46.11], [5.26, 3.77, 43.99], [3.02, 4.68, 43.99], [1.83, 3.76, 41.88], [6.27, 4.52, 41.88], [5.26, 3.77, 39.76], [3.02, 4.68, 39.76], [1.83, 3.76, 37.65], [6.27, 4.52, 37.64], [5.24, 3.71, 35.62], [3.02, 4.67, 35.5], [1.84, 3.67, 33.38], [6.4, 4.71, 33.75], [5.01, 3.74, 32.12], [2.95, 4.47, 31.1], [3.77, 0.14, 54.1], [1.47, 1.02, 54.77], [0.66, 0.43, 52.52], [5.31, 1.33, 52.43], [4.12, 0.39, 50.31], [1.65, 1.15, 50.35], [0.66, 0.42, 48.22], [5.32, 1.33, 48.22], [4.13, 0.41, 46.11], [1.67, 1.17, 46.11], [0.66, 0.42, 43.99], [5.32, 1.33, 43.99], [4.13, 0.41, 41.88], [1.67, 1.17, 41.88], [0.66, 0.42, 39.76], [5.32, 1.33, 39.76], [4.13, 0.41, 37.65], [1.67, 1.17, 37.64], [0.69, 0.45, 35.52], [5.31, 1.27, 35.49], [4.18, 0.38, 33.28], [1.71, 1.08, 33.36], [0.62, 0.15, 31.32], [5.53, 1.59, 31.4], [6.07, 6.84, 54.1], [3.77, 7.72, 54.77], [2.96, 7.13, 52.52], [0.71, 8.03, 52.43], [6.42, 7.09, 50.31], [3.95, 7.85, 50.35], [2.96, 7.12, 48.22], [0.72, 8.04, 48.22], [6.43, 7.11, 46.11], [3.97, 7.87, 46.11], [2.96, 7.12, 43.99], [0.72, 8.04, 43.99], [6.43, 7.11, 41.88], [3.97, 7.87, 41.88], [2.96, 7.12, 39.76], [0.72, 8.04, 39.76], [6.43, 7.11, 37.65], [3.97, 7.87, 37.64], [2.95, 7.14, 35.46], [0.7, 8.08, 35.55], [6.29, 7.27, 33.47], [3.79, 7.84, 33.21], [2.57, 6.96, 31.1], [0.28, 7.77, 31.14]], "largest_force_eV_per_A": 0.075}, "run_times": ["structure search with the learned potential PET-MAD and D3 (184 atoms): 246 s on 16 vCPUs (AMD EPYC).", "r²SCAN+rVV10 potentials and edges of a bulk crystal in our DFT code (28 atoms): 7 s on 16 vCPUs (AMD EPYC).", "HSE06 band edges of a bulk crystal in our DFT code (28 atoms): 85 s on 60 vCPUs (AMD EPYC).", "r²SCAN+rVV10 potentials and edges of a bulk crystal in our DFT code (4 atoms): 4 s on 16 vCPUs (AMD EPYC).", "HSE06 band edges of a bulk crystal in our DFT code (4 atoms): 7 s on 16 vCPUs (AMD EPYC).", "r²SCAN+rVV10 relaxation of a slab in our DFT code, 5 runs (112 to 184 atoms): 466 to 8,964 s each on 16 vCPUs (AMD EPYC, Intel Xeon).", "r²SCAN+rVV10 single point of a slab in our DFT code, 3 runs (112 to 184 atoms): 273 to 6,429 s each on 16 vCPUs (Intel Xeon).", "r²SCAN+rVV10 relaxation of a slab in our DFT code, 2 runs (72 atoms): 55 to 102 s each on 16 vCPUs (Intel Xeon).", "r²SCAN+rVV10 single point of a slab in our DFT code, 2 runs (72 atoms): 76 to 107 s each on 16 vCPUs (Intel Xeon)."]}